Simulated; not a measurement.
{"material": "R-3 CaSnO₃(0001) on C2/c SrGa₄O₇(100)", "family": "junctions of semiconductors and insulators", "design": {"substrate": "SrGa4O7", "film": "CaSnO3 R-3", "fit": 1}, "method": "One abrupt interface between two stoichiometric slabs in vacuum, at 0 K, with the film strained to the substrate. Indices are on the axes of each space group's standard setting. Each crystal was relaxed beforehand in r²SCAN+rVV10 in VASP. The learned potential PET-MAD ranked its faces and endings, and with D3 chose the arrangement, and but for magnetic metals and some other magnets set the film's thinning and inner displacements and each slab's far face, which DFT holds as they are. r²SCAN+rVV10 in our DFT code (PAW, 480 eV, dipole correction) relaxed up to 6 Å on each side of the interface, and the same atoms of each slab alone, for up to three pairs of endings. The values are those of the pair with the highest work of separation less the cost of its two cuts, which is the potential's less what the bare slabs gain in DFT. Band edges are those of the unstrained bulk crystals in HSE06, plus any spin–orbit shift from r²SCAN in VASP, lined up by the atoms' potentials in each slab's middle, and followed to the interface along any field there.", "check_against_measurements": {"summary": "The valence offsets were compared with published measurements on 103 pairs, whatever face was measured, and the conduction offsets on 40, many of them derived from measured gaps. They were 0.91 and 0.93 eV off (root mean square). Half of the valence offsets were within 0.38 eV, but 19 missed by over 1 eV, and the worst by 3.9 eV. Sorted afterwards, those with a face that is said to be made neutral by a partly filled plane, or with a warning of a field, did no better than predicting no change, and those with a gap of over 6 eV were about 1.2 eV off. The work and the dipole are unchecked. About a fifth of the library was added after this comparison: most of its magnets, ordered alloys and semimetals, every crystal of over 24 atoms, and those with Pr, Nd or a noble gas.", "properties": {"valence offset": {"bar": "missed, with a mean error in a change of 0.92 eV, against a bar of 0.35 and 1.76 for predicting no change", "least_change_taken_as_resolved": "0.95 eV"}, "conduction offset": {"bar": "missed, with a mean error in a change of 0.70 eV, against a bar of 0.35 and 1.42 for predicting no change", "least_change_taken_as_resolved": "0.95 eV"}}}, "known_limit": "Our DFT code often warns that a k-mesh, which is shifted off Γ, lacks the crystal's symmetry. For 107 bulk crystals with that warning, the HSE06 gaps were within 0.1 eV of VASP's. Its effect on the slabs is untested.", "warnings": ["Nothing tests how far the two crystals would react in time, or whether this interface could be grown. Other faces, endings or oxygen contents can give very different values."], "caution": "Some of these results are doubtful; see the notes after them.", "substrate": {"formula": "SrGa4O7", "space_group": "C2/c", "lattice_lengths_A": [13.459, 9.214, 5.705], "face": "(100)", "cells_in_the_ending": 1, "outer_planes_before_relaxing": "Ga₂O₄, Ga₂O₂ at 0.8 Å, Ga₂O₂ at 2.7 Å", "on_the_relaxed_bare_face": "each element's outermost atom lies at a depth of 0.0 Å for O, 0.4 Å for Ga and 4.9 Å for Sr", "hse06_gap_eV": 4.37, "r2scan_rvv10_gap_without_spin_orbit_coupling_eV": 3.16, "spin_orbit_coupling_included": true, "bare_ionisation_energy_eV": 8.58, "bare_electron_affinity_eV": 4.2}, "film": {"formula": "CaSnO3", "space_group": "R-3", "lattice_lengths_A": [5.504, 5.504, 15.254], "face": "(0001)", "cells_in_the_ending": 1, "outer_planes_before_relaxing": "Ca, O₃ at 0.9 Å, Sn at 1.9 Å, Sn at 2.3 Å", "on_the_relaxed_bare_face": "each element's outermost atom lies at a depth of 0.0 Å for Ca, 0.6 Å for O and 1.6 Å for Sn", "note": "The lattice lengths are the unstrained crystal's, and the bare levels the strained film's.", "hse06_gap_eV": 4.8, "r2scan_rvv10_gap_without_spin_orbit_coupling_eV": 3.74, "spin_orbit_coupling_included": true, "bare_ionisation_energy_eV": 5.4, "bare_electron_affinity_eV": 0.6}, "fit": "2 cells of CaSnO₃(0001) on 1 of SrGa₄O₇(100), with [1-210] along [001], in 52.6 Å² and 152 atoms; the film is strained by +3.7% and −3.4% in the plane and +0.1% along its normal", "values": {"valence_offset_eV": -0.63, "conduction_offset_eV": -0.2, "work_of_separation_J_per_m2": 2.25, "shortest_distance_across_A": 1.85, "interface_dipole_eV": -3.81, "alignment": "staggered (type II), with the lower conduction edge in CaSnO₃ and the higher valence edge in SrGa₄O₇"}, "standard_errors": {}, "definitions": {"valence_offset_eV": "The film's valence edge less the substrate's.", "conduction_offset_eV": "The film's conduction edge less the substrate's.", "work_of_separation_J_per_m2": "The energy to part the interface into two relaxed slabs, with the film still strained.", "shortest_distance_across_A": "The shortest distance between an atom of the substrate and one of the film.", "interface_dipole_eV": "How far joining raises the film's levels against the substrate's, from where a common vacuum level puts them."}, "search": ["the learned potential PET-MAD, with D3's dispersion, relaxed 64 placings of 3 pairs of endings, and has a work of separation of 2.26 J/m² for this one", "SrGa₄O₇ ends, before relaxing and in one cell of its face, in Ga₂O₄, Ga₂O₂ at 0.8 Å, Ga₂O₂ at 2.7 Å", "CaSnO₃ ends, before relaxing and in one cell of its face, in Ca, O₃ at 0.9 Å, Sn at 1.9 Å, Sn at 2.3 Å"], "other_endings": ["in the same DFT with SrGa₄O₇ ending in SrO, Ga₂O₄ at 1.5 Å, Ga₂O₂ at 2.3 Å (the cut goes through a plane of Sr₂O₂, and leaves it partly filled, with SrO), which ranks 0.82 J/m² behind: valence offset +0.17 eV, conduction offset +0.60 eV, dipole −1.03 eV and work of separation 1.25 J/m², with a bare ionisation energy of 6.60 eV for SrGa₄O₇ and Ca–O nearest across (its joined cell's furthest atom, of Ca, moved 1.27 Å; less sure, for a rearranged joined cell)", "in the same DFT with SrGa₄O₇ ending in Sr₂O₂, Ga₂O₄ at 1.5 Å, Ga₂O₂ at 2.3 Å, which ranks 0.85 J/m² behind: valence offset −0.47 eV, conduction offset −0.04 eV, dipole −0.41 eV and work of separation 1.39 J/m², with a bare ionisation energy of 5.35 eV for SrGa₄O₇ and Ca–O nearest across (its joined cell's furthest atom, of Sr, moved 1.38 Å; less sure, for a rearranged joined cell)"], "bonding": "shortest distance across 1.85 Å (O–Ga, the film's atom first); contacts within 1.17 times their covalent radii and 0.7 Å of both atoms' shortest: O–Ga 3.8 per nm² at 1.85–1.86 Å, Ca–O 11.4 per nm² at 2.26–2.72 Å", "structure": {"cell_A": [[5.705, 0.0, 0.0], [0.0, 9.214, 0.0], [0.0, 0.0, 51.2]], "symbols": "Sr Sr O O O O Ga Ga O O Ga Ga O O O O Ga Ga O O Ga Ga O O Sr Sr O O O O Ga Ga O O Ga Ga O O O O Ga Ga O O Ga Ga O O Sr Sr O O O O Ga Ga O O Ga Ga O O O O Ga Ga O O Ga Ga O O Ca O O O Sn Sn O O O Ca Ca O O O Sn Sn O O O Ca Ca O O O Sn Sn O O O Ca Ca O O O Sn Sn O O O Ca Ca O O O Sn Sn O O O Ca Ca O O O Sn Sn O O O Ca Ca O O O Sn Sn O O O Ca Ca O O O Sn Sn O O O Ca", "substrate_atoms": 72, "positions_from_the_learned_potential_A": [[5.21, 7.0, 6.94], [2.35, 2.21, 6.94], [4.0, 9.19, 6.6], [1.14, 0.02, 6.61], [0.57, 5.06, 7.86], [3.42, 4.14, 7.86], [2.52, 8.66, 7.7], [5.36, 0.55, 7.71], [2.92, 6.91, 7.88], [0.07, 2.3, 7.89], [2.23, 5.38, 8.56], [5.08, 3.83, 8.56], [0.17, 8.38, 8.85], [3.03, 0.83, 8.84], [2.02, 5.16, 10.39], [4.87, 4.06, 10.39], [0.3, 8.4, 10.67], [3.15, 0.81, 10.67], [5.37, 6.83, 11.38], [2.52, 2.38, 11.37], [0.36, 5.19, 11.32], [3.21, 4.03, 11.32], [1.96, 8.78, 11.35], [4.82, 0.44, 11.35], [0.63, 1.73, 12.86], [3.49, 7.49, 12.86], [0.63, 4.28, 12.86], [3.49, 4.94, 12.86], [2.16, 0.44, 14.37], [5.01, 8.78, 14.37], [3.89, 4.05, 14.41], [1.03, 5.16, 14.41], [4.53, 2.37, 14.42], [1.68, 6.84, 14.42], [3.82, 0.81, 15.04], [0.97, 8.4, 15.04], [2.22, 4.02, 15.3], [5.07, 5.2, 15.3], [3.72, 0.59, 16.9], [0.87, 8.62, 16.9], [2.13, 3.79, 17.16], [4.98, 5.42, 17.16], [1.41, 2.24, 17.77], [4.27, 6.98, 17.77], [2.06, 0.56, 17.79], [4.91, 8.66, 17.79], [3.79, 4.17, 17.83], [0.93, 5.04, 17.83], [2.46, 6.34, 19.34], [5.31, 2.88, 19.34], [2.46, 8.88, 19.34], [5.31, 0.33, 19.34], [4.0, 5.05, 21.01], [1.16, 4.18, 20.94], [5.66, 8.64, 20.88], [2.81, 0.58, 20.87], [0.65, 6.98, 20.93], [3.51, 2.25, 20.93], [5.69, 5.44, 21.61], [2.81, 3.78, 21.61], [3.97, 8.58, 21.68], [1.11, 0.67, 21.66], [5.68, 5.32, 23.52], [2.76, 3.92, 23.52], [3.85, 8.41, 23.54], [0.99, 0.86, 23.52], [3.07, 6.82, 23.98], [0.2, 2.44, 24.0], [3.92, 5.26, 24.23], [1.06, 3.97, 24.41], [5.6, 8.69, 24.0], [2.73, 0.58, 24.0], [4.35, 2.41, 44.6], [3.15, 0.71, 43.95], [0.73, 2.37, 43.95], [0.37, 8.75, 43.94], [4.28, 8.58, 42.92], [1.42, 0.85, 42.71], [2.57, 8.7, 41.65], [4.96, 7.08, 41.62], [5.3, 0.66, 41.65], [4.21, 2.43, 40.69], [4.23, 8.49, 39.81], [0.16, 2.22, 38.87], [0.65, 8.43, 38.87], [3.19, 1.08, 38.86], [1.36, 0.87, 37.9], [4.2, 2.35, 37.51], [5.4, 1.0, 36.54], [2.05, 8.61, 36.54], [2.37, 2.14, 36.55], [4.18, 8.55, 35.6], [1.38, 0.82, 34.72], [0.16, 8.36, 33.78], [3.51, 0.75, 33.78], [3.19, 7.22, 33.77], [1.36, 7.01, 32.81], [4.2, 8.49, 32.43], [5.4, 7.14, 31.45], [4.9, 0.94, 31.46], [2.37, 8.28, 31.46], [1.3, 0.87, 30.6], [4.23, 2.21, 29.57], [2.83, 0.58, 28.84], [0.67, 2.35, 28.79], [0.09, 8.78, 28.86], [4.02, 8.55, 27.71], [1.15, 0.73, 27.49], [2.2, 8.43, 26.68], [4.87, 7.14, 26.46], [4.97, 0.84, 26.7], [1.09, 7.16, 25.18], [1.5, 7.02, 44.6], [0.29, 5.32, 43.95], [3.58, 6.97, 43.95], [3.22, 4.14, 43.94], [1.43, 3.97, 42.92], [4.27, 5.46, 42.71], [5.42, 4.1, 41.65], [2.1, 2.47, 41.62], [2.44, 5.27, 41.65], [1.36, 7.04, 40.69], [1.38, 3.89, 39.81], [3.01, 6.83, 38.87], [3.51, 3.82, 38.87], [0.33, 5.68, 38.86], [4.21, 5.48, 37.9], [1.35, 6.96, 37.51], [2.55, 5.61, 36.54], [4.9, 4.01, 36.54], [5.22, 6.75, 36.55], [1.33, 3.94, 35.6], [4.23, 5.42, 34.72], [3.01, 3.76, 33.78], [0.65, 5.36, 33.78], [0.33, 2.61, 33.77], [4.21, 2.41, 32.81], [1.35, 3.89, 32.43], [2.55, 2.53, 31.45], [2.05, 5.54, 31.46], [5.22, 3.68, 31.46], [4.14, 5.46, 30.59], [1.35, 7.03, 29.58], [0.3, 5.18, 28.59], [3.51, 6.8, 28.75], [3.3, 4.12, 28.54], [1.51, 3.8, 27.67], [4.39, 5.49, 27.43], [1.39, 4.93, 25.97], [1.96, 2.27, 26.43], [4.27, 4.35, 25.8], [3.91, 2.1, 25.19]], "relaxed_positions_A": [[5.21, 7.0, 6.94], [2.35, 2.21, 6.94], [4.0, 9.19, 6.6], [1.14, 0.02, 6.61], [0.57, 5.06, 7.86], [3.42, 4.14, 7.86], [2.52, 8.66, 7.7], [5.36, 0.55, 7.71], [2.92, 6.91, 7.88], [0.07, 2.3, 7.89], [2.23, 5.38, 8.56], [5.08, 3.83, 8.56], [0.17, 8.38, 8.85], [3.03, 0.83, 8.84], [2.02, 5.16, 10.39], [4.87, 4.06, 10.39], [0.3, 8.4, 10.67], [3.15, 0.81, 10.67], [5.37, 6.83, 11.38], [2.52, 2.38, 11.37], [0.36, 5.19, 11.32], [3.21, 4.03, 11.32], [1.96, 8.78, 11.35], [4.82, 0.44, 11.35], [0.63, 1.73, 12.86], [3.49, 7.49, 12.86], [0.63, 4.28, 12.86], [3.49, 4.94, 12.86], [2.16, 0.44, 14.37], [5.01, 8.78, 14.37], [3.89, 4.05, 14.41], [1.03, 5.16, 14.41], [4.53, 2.37, 14.42], [1.68, 6.84, 14.42], [3.82, 0.81, 15.04], [0.97, 8.4, 15.04], [2.22, 4.02, 15.3], [5.07, 5.2, 15.3], [3.72, 0.59, 16.9], [0.87, 8.62, 16.9], [2.13, 3.79, 17.16], [4.98, 5.42, 17.16], [1.41, 2.24, 17.77], [4.27, 6.98, 17.77], [2.06, 0.56, 17.79], [4.91, 8.66, 17.79], [3.79, 4.17, 17.83], [0.93, 5.04, 17.83], [2.46, 6.34, 19.34], [5.31, 2.88, 19.34], [2.46, 8.88, 19.34], [5.31, 0.33, 19.34], [4.0, 5.05, 21.01], [1.16, 4.18, 20.93], [5.66, 8.65, 20.88], [2.81, 0.58, 20.87], [0.65, 6.98, 20.92], [3.5, 2.24, 20.92], [5.69, 5.44, 21.6], [2.81, 3.77, 21.6], [3.97, 8.58, 21.68], [1.11, 0.67, 21.66], [5.69, 5.32, 23.51], [2.76, 3.92, 23.52], [3.85, 8.41, 23.54], [0.99, 0.87, 23.52], [3.08, 6.81, 23.99], [0.2, 2.45, 24.0], [3.93, 5.25, 24.22], [1.07, 3.98, 24.41], [5.6, 8.7, 24.01], [2.73, 0.57, 24.0], [4.34, 2.41, 44.59], [3.14, 0.71, 43.94], [0.72, 2.36, 43.94], [0.36, 8.75, 43.93], [4.27, 8.57, 42.91], [1.41, 0.85, 42.7], [2.56, 8.7, 41.64], [4.95, 7.07, 41.61], [5.29, 0.66, 41.64], [4.2, 2.43, 40.68], [4.22, 8.49, 39.8], [0.15, 2.22, 38.86], [0.65, 8.43, 38.86], [3.18, 1.07, 38.85], [1.35, 0.87, 37.89], [4.19, 2.35, 37.51], [5.39, 1.0, 36.53], [2.04, 8.61, 36.53], [2.36, 2.14, 36.54], [4.17, 8.55, 35.59], [1.37, 0.81, 34.71], [0.15, 8.36, 33.78], [3.5, 0.75, 33.77], [3.18, 7.22, 33.76], [1.35, 7.01, 32.8], [4.19, 8.49, 32.42], [5.39, 7.14, 31.44], [4.89, 0.93, 31.45], [2.36, 8.28, 31.45], [1.29, 0.87, 30.59], [4.22, 2.21, 29.56], [2.82, 0.58, 28.84], [0.66, 2.36, 28.78], [0.08, 8.79, 28.86], [4.01, 8.55, 27.71], [1.14, 0.73, 27.49], [2.19, 8.42, 26.68], [4.87, 7.14, 26.45], [4.95, 0.86, 26.71], [1.1, 7.16, 25.18], [1.49, 7.02, 44.59], [0.29, 5.32, 43.94], [3.57, 6.97, 43.94], [3.21, 4.14, 43.93], [1.42, 3.97, 42.91], [4.26, 5.46, 42.7], [5.42, 4.09, 41.64], [2.1, 2.47, 41.61], [2.44, 5.26, 41.64], [1.35, 7.03, 40.68], [1.37, 3.88, 39.8], [3.0, 6.83, 38.86], [3.5, 3.82, 38.86], [0.33, 5.68, 38.85], [4.2, 5.47, 37.89], [1.34, 6.96, 37.51], [2.54, 5.6, 36.53], [4.89, 4.01, 36.53], [5.22, 6.75, 36.54], [1.32, 3.94, 35.59], [4.22, 5.42, 34.71], [3.0, 3.76, 33.78], [0.65, 5.35, 33.77], [0.33, 2.61, 33.76], [4.2, 2.4, 32.8], [1.34, 3.88, 32.42], [2.54, 2.53, 31.44], [2.04, 5.54, 31.45], [5.22, 3.68, 31.45], [4.14, 5.45, 30.58], [1.35, 7.03, 29.57], [0.29, 5.18, 28.57], [3.5, 6.8, 28.75], [3.29, 4.12, 28.53], [1.51, 3.8, 27.66], [4.38, 5.5, 27.42], [1.42, 4.93, 25.97], [1.95, 2.27, 26.42], [4.31, 4.35, 25.8], [3.91, 2.1, 25.18]], "largest_force_eV_per_A": 0.019}, "notes_on_the_results": {"warnings": ["The joined cell has rearranged, moving an atom of O in CaSnO₃ by 2.2 Å, and another search could end elsewhere."]}, "run_times": ["structure search with the learned potential PET-MAD and D3 (152 atoms): 729 s on 16 vCPUs (AMD EPYC).", "r²SCAN+rVV10 potentials and edges of a bulk crystal in our DFT code, 2 runs (10 to 24 atoms): 6 to 7 s each on 16 vCPUs (AMD EPYC).", "HSE06 band edges of a bulk crystal in our DFT code (24 atoms): 18 s on 60 vCPUs (AMD EPYC).", "HSE06 band edges of a bulk crystal in our DFT code (10 atoms): 25 s on 16 vCPUs (Intel Xeon).", "r²SCAN+rVV10 relaxation of a slab in our DFT code, 7 runs (72 to 152 atoms): 57 to 444 s each on 16 vCPUs (Intel Xeon).", "r²SCAN+rVV10 single point of a slab in our DFT code, 7 runs (72 to 152 atoms): 33 to 201 s each on 16 vCPUs (Intel Xeon)."]}